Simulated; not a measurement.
{"material": "Fm-3m NiSi₂(111) on I4/mmm BaO₂(001)", "family": "metals on semiconductors and insulators", "design": {"substrate": "BaO2", "film": "NiSi2", "fit": 1}, "method": "One abrupt interface between two stoichiometric slabs in vacuum, at 0 K, with the film strained to the substrate. Indices are on the axes of each space group's standard setting. Each crystal was relaxed beforehand in r²SCAN+rVV10 in VASP. The learned potential PET-MAD ranked its faces and endings, and with D3 chose the arrangement, and but for magnetic metals and some other magnets set the film's thinning and inner displacements and each slab's far face, which DFT holds as they are. r²SCAN+rVV10 in our DFT code (PAW, 480 eV, dipole correction) relaxed up to 6 Å on each side of the interface, and the same atoms of each slab alone, for up to three pairs of endings. The values are those of the pair with the highest work of separation less the cost of its two cuts, which is the potential's less what the bare slabs gain in DFT. Band edges are those of the unstrained bulk crystals in HSE06, plus any spin–orbit shift from r²SCAN in VASP, lined up by the atoms' potentials in each slab's middle, and followed to the interface along any field there.", "check_against_measurements": {"summary": "The barriers were compared with published measurements on 249 pairs, whatever face was measured and with a pair's two barriers related by its measured gap, and were 0.45 eV off for electrons and 0.53 for holes (root mean square), with the largest misses on wide gaps. Their differences between two substrates under one metal beat predicting none, though for electrons only narrowly without the gaps of over 5 eV, but those between two metals on one substrate didn't: they were 0.44 eV off against 0.38, though 70% of those measured at 0.2 eV or more had the right sign. The works were compared with those of 62 pairs, mostly from liquid drops on ceramics or glass and then raised by 28% (the median by which the solid metals' calculated surface energies exceed their liquids' measured surface tensions), and were 0.76 J/m² too high on average, most of all on nitrides, SiC and diamond, and their differences were worse than predicting none (1.04 against 0.54 J/m²). The dipole is unchecked. Where two metals' barriers were calculated to differ by 0.65 eV or more, the measured difference was typically a third of that, so a ranking of metals is the calculation's, and may not hold in real contacts. The 25 electron barriers that were calculated at 0.6 eV or less, with 1.5 eV or more for holes, were 0.5 eV too low on average. About a fifth of the library was added after this comparison: most of its magnets, ordered alloys and semimetals, every crystal of over 24 atoms, and those with Pr, Nd or a noble gas. Eleven electron barriers with those metals, seven of them Cr's, were then 0.77 eV off, or 0.43 without Cr on BN, which was 2.2 eV too low. Three more were stopped unfinished.", "properties": {"electron barrier": {"bar": "missed, with an error in a change of substrate of 0.63 eV, against a bar of 0.40 and 1.31 for predicting no change", "least_change_taken_as_resolved": "0.65 eV"}, "hole barrier": {"bar": "missed, with an error in a change of substrate of 0.80 eV, against a bar of 0.40 and 1.71 for predicting no change", "least_change_taken_as_resolved": "0.8 eV"}}, "failed": {"a barrier's change between two metals on one substrate": "an error of 0.44 eV, against a bar of 0.40 and 0.38 for predicting no change", "work of separation": "an error in a change of 1.04 J/m², against a bar of 0.45 and 0.54 for predicting no change"}}, "known_limit": "Against measurements of liquid metals on crystals with a gap, this method's works of separation did worse than predicting no change. They are those of ideal, clean faces, and can be many times the measured ones, above all on diamond, SiC and nitrides. Our DFT code often warns that a k-mesh, which is shifted off Γ, lacks the crystal's symmetry. For 107 bulk crystals with that warning, the HSE06 gaps were within 0.1 eV of VASP's. Its effect on the slabs is untested.", "warnings": ["Nothing tests how far the two crystals would react in time, or whether this interface could be grown. Other faces, endings or oxygen contents can give very different values."], "caution": "Some of these results are doubtful; see the notes after them.", "substrate": {"formula": "BaO2", "space_group": "I4/mmm", "lattice_lengths_A": [3.79, 3.79, 6.813], "face": "(001)", "cells_in_the_ending": 1, "outer_planes_before_relaxing": "O, Ba at 0.7 Å, O at 1.5 Å", "on_the_relaxed_bare_face": "each element's outermost atom lies at a depth of 0.0 Å for O and 0.8 Å for Ba", "hse06_gap_eV": 3.86, "r2scan_rvv10_gap_without_spin_orbit_coupling_eV": 2.68, "spin_orbit_coupling_included": true, "bare_ionisation_energy_eV": 5.54, "bare_electron_affinity_eV": 1.68}, "film": {"formula": "NiSi2", "space_group": "Fm-3m", "lattice_lengths_A": [5.375, 5.375, 5.375], "face": "(111)", "cells_in_the_ending": 1, "outer_planes_before_relaxing": "Si, Ni at 0.8 Å, Si at 1.6 Å", "on_the_relaxed_bare_face": "each element's outermost atom lies at a depth of 0.0 Å for Si and 0.8 Å for Ni", "note": "The lattice lengths are the unstrained crystal's, and the bare levels the strained film's.", "bare_work_function_eV": 4.54}, "fit": "6 cells of NiSi₂(111) on 5 of BaO₂(001), with [10-1] along [100], in 71.8 Å² and 162 atoms; the film is strained by −0.3% and −4.0% in the plane and +1.8% along its normal", "values": {"electron_barrier_eV": 3.07, "hole_barrier_eV": 0.79, "work_of_separation_J_per_m2": 2.7, "shortest_distance_across_A": 1.56, "interface_dipole_eV": -0.21}, "standard_errors": {}, "definitions": {"electron_barrier_eV": "The substrate's conduction edge less the Fermi level.", "hole_barrier_eV": "The Fermi level less the substrate's valence edge.", "work_of_separation_J_per_m2": "The energy to part the interface into two relaxed slabs, with the film still strained.", "shortest_distance_across_A": "The shortest distance between an atom of the substrate and one of the film.", "interface_dipole_eV": "How far joining raises the film's levels against the substrate's, from where a common vacuum level puts them."}, "search": ["the learned potential PET-MAD, with D3's dispersion, relaxed 32 placings, and has a work of separation of 3.02 J/m² for this one", "BaO₂ ends, before relaxing and in one cell of its face, in O, Ba at 0.7 Å, O at 1.5 Å", "NiSi₂ ends, before relaxing and in one cell of its face, in Si, Ni at 0.8 Å, Si at 1.6 Å"], "other_endings": [], "bonding": "shortest distance across 1.56 Å (Si–O, the film's atom first); contacts within 1.17 times their covalent radii and 0.7 Å of both atoms' shortest: Si–O 7.0 per nm² at 1.56–1.61 Å, Ni–O 1.4 per nm² at 2.07 Å", "structure": {"cell_A": [[3.79, 0.0, 0.0], [0.0, 18.952, 0.0], [0.0, 0.0, 46.08]], "symbols": "O Ba O O Ba O O Ba O O Ba O O Ba O O Ba O O Ba O O Ba O O Ba O O Ba O O Ba O O Ba O O Ba O O Ba O O Ba O O Ba O O Ba O O Ba O O Ba O O Ba O O Ba O O Ba O O Ba O O Ba O O Ba O O Ba O O Ba O O Ba O O Ba O O Ba O Si Ni Si Si Ni Si Si Ni Si Si Ni Si Si Ni Si Si Ni Si Si Ni Si Si Ni Si Si Ni Si Si Ni Si Si Ni Si Si Ni Si Si Ni Si Si Ni Si Si Ni Si Si Ni Si Si Ni Si Si Ni Si Si Ni Si Si Ni Si Si Ni Si Si Ni Si Si Ni Si Si Ni Si", "substrate_atoms": 90, "positions_from_the_learned_potential_A": [[3.79, 3.78, 6.88], [1.89, 1.88, 7.64], [3.78, 18.94, 8.37], [1.89, 1.9, 10.28], [3.79, 18.95, 11.02], [1.9, 1.9, 11.76], [3.79, 3.79, 13.67], [1.9, 1.9, 14.42], [0.0, 0.0, 15.16], [1.9, 1.9, 17.08], [0.0, 0.0, 17.82], [1.9, 1.9, 18.57], [3.79, 3.79, 20.48], [1.92, 1.88, 21.37], [0.03, 18.93, 21.92], [2.03, 1.82, 23.88], [0.02, 18.88, 24.59], [0.27, 1.61, 26.67], [3.79, 7.57, 6.88], [1.89, 5.67, 7.64], [3.78, 3.78, 8.37], [1.89, 5.69, 10.28], [3.79, 3.78, 11.02], [1.9, 5.69, 11.76], [3.79, 7.58, 13.67], [1.9, 5.69, 14.42], [0.0, 3.79, 15.16], [1.9, 5.69, 17.08], [0.0, 3.79, 17.82], [1.9, 5.69, 18.57], [3.79, 7.58, 20.48], [1.83, 5.68, 21.35], [3.78, 3.8, 21.93], [1.52, 5.77, 23.83], [0.25, 3.64, 24.6], [2.27, 4.43, 26.56], [3.79, 11.36, 6.88], [1.89, 9.46, 7.64], [3.78, 7.57, 8.37], [1.89, 9.48, 10.28], [3.79, 7.57, 11.02], [1.9, 9.48, 11.76], [3.79, 11.37, 13.67], [1.9, 9.48, 14.42], [0.0, 7.58, 15.16], [1.9, 9.48, 17.08], [0.0, 7.58, 17.82], [1.9, 9.48, 18.57], [3.79, 11.37, 20.48], [1.87, 9.51, 21.41], [3.73, 7.61, 21.93], [1.91, 9.73, 24.01], [3.2, 7.48, 24.53], [0.88, 7.71, 26.65], [3.79, 15.15, 6.88], [1.89, 13.25, 7.64], [3.78, 11.36, 8.37], [1.89, 13.27, 10.28], [3.79, 11.36, 11.02], [1.9, 13.27, 11.76], [3.79, 15.16, 13.67], [1.9, 13.27, 14.42], [0.0, 11.37, 15.16], [1.9, 13.27, 17.08], [0.0, 11.37, 17.82], [1.9, 13.27, 18.57], [3.79, 15.16, 20.48], [1.93, 13.24, 21.36], [0.02, 11.38, 21.94], [1.98, 13.29, 23.89], [0.05, 11.5, 24.6], [0.37, 13.68, 26.56], [3.79, 18.94, 6.88], [1.89, 17.04, 7.64], [3.78, 15.15, 8.37], [1.89, 17.06, 10.28], [3.79, 15.16, 11.02], [1.9, 17.06, 11.76], [3.79, 18.95, 13.67], [1.9, 17.06, 14.42], [0.0, 15.16, 15.16], [1.9, 17.06, 17.08], [0.0, 15.16, 17.82], [1.9, 17.06, 18.57], [3.79, 18.95, 20.48], [1.94, 17.06, 21.35], [0.04, 15.14, 21.92], [2.03, 17.01, 23.82], [0.22, 15.21, 24.46], [1.64, 17.38, 26.67], [0.4, 15.89, 39.2], [0.4, 18.02, 38.41], [2.3, 16.99, 37.65], [0.4, 18.01, 36.11], [2.3, 16.97, 35.28], [0.4, 15.95, 34.48], [2.3, 16.96, 32.95], [0.41, 15.94, 32.17], [0.36, 18.06, 31.32], [0.43, 15.93, 29.77], [0.27, 18.08, 29.1], [2.21, 17.0, 28.11], [2.3, 12.73, 39.2], [2.3, 14.86, 38.41], [0.4, 13.83, 37.65], [2.3, 14.85, 36.11], [0.4, 13.82, 35.28], [2.3, 12.79, 34.48], [0.42, 13.8, 32.95], [2.33, 12.78, 32.16], [2.31, 14.91, 31.33], [2.36, 12.8, 29.76], [2.34, 14.92, 29.1], [0.45, 13.85, 28.12], [0.4, 9.57, 39.2], [0.4, 11.7, 38.41], [2.3, 10.67, 37.65], [0.4, 11.69, 36.11], [2.3, 10.66, 35.28], [0.4, 9.63, 34.48], [2.33, 10.67, 32.96], [0.44, 9.64, 32.18], [0.44, 11.77, 31.32], [0.52, 9.62, 29.81], [0.46, 11.74, 29.07], [2.37, 10.69, 28.29], [2.3, 6.41, 39.2], [2.3, 8.54, 38.41], [0.4, 7.52, 37.65], [2.3, 8.53, 36.11], [0.4, 7.5, 35.28], [2.3, 6.47, 34.48], [0.41, 7.5, 32.96], [2.3, 6.46, 32.19], [2.34, 8.58, 31.38], [2.28, 6.45, 29.78], [2.44, 8.59, 29.16], [0.54, 7.55, 28.17], [0.4, 3.26, 39.2], [0.4, 5.38, 38.41], [2.3, 4.36, 37.65], [0.4, 5.37, 36.11], [2.3, 4.34, 35.28], [0.4, 3.31, 34.48], [2.28, 4.34, 32.96], [0.38, 3.31, 32.19], [0.4, 5.43, 31.35], [0.32, 3.32, 29.78], [0.37, 5.45, 29.14], [2.25, 4.41, 28.12], [2.3, 0.1, 39.2], [2.3, 2.22, 38.41], [0.4, 1.2, 37.65], [2.3, 2.21, 36.11], [0.4, 1.18, 35.28], [2.3, 0.15, 34.48], [0.38, 1.17, 32.95], [2.27, 0.14, 32.17], [2.27, 2.28, 31.37], [2.18, 0.15, 29.76], [2.21, 2.3, 29.17], [0.31, 1.27, 28.19]], "relaxed_positions_A": [[3.79, 3.78, 6.88], [1.89, 1.88, 7.64], [3.78, 18.94, 8.37], [1.89, 1.9, 10.28], [3.79, 18.95, 11.02], [1.9, 1.9, 11.76], [3.79, 3.79, 13.67], [1.9, 1.9, 14.42], [0.0, 0.0, 15.16], [1.9, 1.9, 17.08], [0.0, 0.0, 17.82], [1.9, 1.9, 18.57], [3.79, 3.79, 20.48], [1.92, 1.87, 21.31], [0.04, 18.91, 21.94], [2.06, 1.79, 23.9], [0.14, 18.89, 24.55], [0.32, 1.54, 26.62], [3.79, 7.57, 6.88], [1.89, 5.67, 7.64], [3.78, 3.78, 8.37], [1.89, 5.69, 10.28], [3.79, 3.78, 11.02], [1.9, 5.69, 11.76], [3.79, 7.58, 13.67], [1.9, 5.69, 14.42], [0.0, 3.79, 15.16], [1.9, 5.69, 17.08], [0.0, 3.79, 17.82], [1.9, 5.69, 18.57], [3.79, 7.58, 20.48], [1.85, 5.67, 21.31], [3.78, 3.75, 21.94], [1.21, 5.82, 23.8], [0.29, 3.59, 24.66], [2.28, 4.44, 26.49], [3.79, 11.36, 6.88], [1.89, 9.46, 7.64], [3.78, 7.57, 8.37], [1.89, 9.48, 10.28], [3.79, 7.57, 11.02], [1.9, 9.48, 11.76], [3.79, 11.37, 13.67], [1.9, 9.48, 14.42], [0.0, 7.58, 15.16], [1.9, 9.48, 17.08], [0.0, 7.58, 17.82], [1.9, 9.48, 18.57], [3.79, 11.37, 20.48], [1.86, 9.53, 21.35], [3.72, 7.64, 21.94], [1.98, 9.78, 24.0], [2.9, 7.45, 24.63], [0.8, 7.7, 26.61], [3.79, 15.15, 6.88], [1.89, 13.25, 7.64], [3.78, 11.36, 8.37], [1.89, 13.27, 10.28], [3.79, 11.36, 11.02], [1.9, 13.27, 11.76], [3.79, 15.16, 13.67], [1.9, 13.27, 14.42], [0.0, 11.37, 15.16], [1.9, 13.27, 17.08], [0.0, 11.37, 17.82], [1.9, 13.27, 18.57], [3.79, 15.16, 20.48], [1.92, 13.28, 21.28], [0.01, 11.41, 21.94], [2.0, 13.32, 23.86], [0.12, 11.48, 24.56], [0.39, 13.62, 26.55], [3.79, 18.94, 6.88], [1.89, 17.04, 7.64], [3.78, 15.15, 8.37], [1.89, 17.06, 10.28], [3.79, 15.16, 11.02], [1.9, 17.06, 11.76], [3.79, 18.95, 13.67], [1.9, 17.06, 14.42], [0.0, 15.16, 15.16], [1.9, 17.06, 17.08], [0.0, 15.16, 17.82], [1.9, 17.06, 18.57], [3.79, 18.95, 20.48], [1.93, 17.06, 21.3], [0.03, 15.19, 21.93], [2.01, 17.02, 24.01], [0.1, 15.17, 24.47], [1.11, 17.49, 27.13], [0.43, 15.83, 39.23], [0.43, 17.96, 38.44], [2.33, 16.93, 37.68], [0.44, 17.94, 36.14], [2.33, 16.91, 35.31], [0.43, 15.88, 34.51], [2.33, 16.92, 32.99], [0.43, 15.91, 32.21], [0.4, 18.02, 31.24], [0.45, 15.88, 29.84], [0.27, 18.05, 28.94], [2.21, 16.9, 28.14], [2.33, 12.67, 39.23], [2.33, 14.8, 38.44], [0.43, 13.77, 37.68], [2.33, 14.79, 36.14], [0.43, 13.75, 35.31], [2.33, 12.73, 34.51], [0.44, 13.77, 32.97], [2.34, 12.75, 32.19], [2.33, 14.87, 31.35], [2.36, 12.76, 29.75], [2.34, 14.9, 29.1], [0.43, 13.82, 28.1], [0.43, 9.51, 39.23], [0.43, 11.64, 38.44], [2.33, 10.61, 37.68], [0.44, 11.63, 36.14], [2.33, 10.6, 35.31], [0.43, 9.57, 34.51], [2.35, 10.62, 32.98], [0.46, 9.59, 32.21], [0.45, 11.72, 31.34], [0.51, 9.57, 29.81], [0.47, 11.71, 29.1], [2.37, 10.66, 28.29], [2.33, 6.35, 39.23], [2.33, 8.48, 38.44], [0.43, 7.45, 37.68], [2.33, 8.47, 36.14], [0.43, 7.44, 35.31], [2.33, 6.41, 34.51], [0.43, 7.45, 32.97], [2.32, 6.43, 32.23], [2.36, 8.54, 31.37], [2.3, 6.43, 29.75], [2.43, 8.57, 29.15], [0.52, 7.51, 28.14], [0.43, 3.19, 39.23], [0.43, 5.32, 38.44], [2.33, 4.29, 37.68], [0.44, 5.31, 36.14], [2.33, 4.28, 35.31], [0.43, 3.25, 34.51], [2.31, 4.29, 32.97], [0.41, 3.26, 32.24], [0.42, 5.4, 31.36], [0.36, 3.32, 29.78], [0.4, 5.43, 29.14], [2.29, 4.41, 28.06], [2.33, 0.04, 39.23], [2.33, 2.16, 38.44], [0.43, 1.14, 37.68], [2.33, 2.15, 36.14], [0.43, 1.12, 35.31], [2.33, 0.09, 34.51], [0.41, 1.11, 32.94], [2.31, 0.07, 32.15], [2.3, 2.24, 31.4], [2.22, 0.14, 29.7], [2.25, 2.3, 29.2], [0.34, 1.37, 28.18]], "largest_force_eV_per_A": 0.019}, "notes_on_the_results": {"warnings": ["The slab of BaO₂ carries a field, by which its levels are put 0.17 eV higher at the interface than in its middle. The values are less sure for that.", "The joined cell has rearranged, moving an atom of O in BaO₂ by 3.8 Å, and another search could end elsewhere.", "The crystals have begun to react or mix, and the values include that. These atoms have lost at least half of their shortest bonds to their own crystal, and are bonded to the other: 5 O of BaO₂ (from O to Si)."]}, "run_times": ["structure search with the learned potential PET-MAD and D3 (162 atoms): 860 s on 16 vCPUs (AMD EPYC).", "r²SCAN+rVV10 potentials and edges of a bulk crystal in our DFT code (3 atoms): 4 s on 16 vCPUs (Intel Xeon).", "HSE06 band edges of a bulk crystal in our DFT code (3 atoms): 8 s on 16 vCPUs (AMD EPYC).", "r²SCAN+rVV10 relaxation of a slab in our DFT code, 3 runs (72 to 162 atoms): 59 to 2,629 s each on 16 vCPUs (AMD EPYC, Intel Xeon).", "r²SCAN+rVV10 single point of a slab in our DFT code, 3 runs (72 to 162 atoms): 68 to 673 s each on 16 vCPUs (Intel Xeon)."]}